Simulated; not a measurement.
{"series": "Adsorption of single atoms on a free monolayer of h-BN", "what_changes": "the element", "about": "These values are gathered from the members' own records, and the series may have further members that aren't given here. A pair of members is compared in the methods that have both. The methods disagree on it if two put it in opposite orders, each by more than any stated margin, and it's otherwise too close to tell if one is within that margin. Signs are counted likewise. A percentage is null where the mean size is within the margin. Agreement between methods doesn't show that they're right.", "quantities": [{"quantity": "adsorption energy, in eV", "methods_and_checks": ["Plane-wave PAW DFT, with one adsorbate in a periodic slab's cell. A learned potential proposed the poses, r²SCAN+rVV10 relaxed the best, and the other functionals took its lowest structure, which they relaxed again on metals and left as it was elsewhere, so another form may be lower in them. Each value is for the lowest structure found in which the adsorbate stays whole, counted from the clean slab and the free adsorbate, and is negative for binding. A member that reacted in every start, or in effect in its lowest structure, is missing. Reactions weren't searched for and no barrier was calculated, so a member with no remark on a lower product may be only metastable too. Members can also differ in their cell, as each one's coverage shows, and unlike surfaces in their slab's thickness and in how fully they're ended."], "members": [{"member": "H", "note": "0.7 per nm²; no bond to the surface; its class is unchecked against measurements", "r²SCAN+rVV10": -0.07, "rev-vdW-DF2": -0.07, "RPBE-D3": -0.04, "HSE06-D3": -0.03, "ωB97M-V": 0.02}, {"member": "N", "note": "0.7 per nm²; N bonded to the surface's B at 1.51 Å; its class is unchecked against measurements", "r²SCAN+rVV10": -0.22, "rev-vdW-DF2": -0.53, "RPBE-D3": -0.42, "HSE06-D3": -0.25, "ωB97M-V": -0.08}, {"member": "O", "note": "0.7 per nm²; O bonded to the surface's B at 1.46 Å; its class is unchecked against measurements", "r²SCAN+rVV10": -1.61, "rev-vdW-DF2": -1.96, "RPBE-D3": -1.62, "HSE06-D3": -1.46, "ωB97M-V": -1.51}, {"member": "F", "note": "0.7 per nm²; F bonded to the surface's B at 1.42 Å; its class is unchecked against measurements; its own record has a doubt", "r²SCAN+rVV10": -1.61, "rev-vdW-DF2": -1.96, "RPBE-D3": -1.67, "HSE06-D3": -1.17}, {"member": "Cl", "note": "0.7 per nm²; Cl partly bonded to the surface's N at 2.54 Å; its class is unchecked against measurements", "r²SCAN+rVV10": -0.65, "rev-vdW-DF2": -0.73, "RPBE-D3": -0.62, "HSE06-D3": -0.51, "ωB97M-V": -0.37}], "agreement": {"margin": 0.05, "all methods": {"on_each_member's_sign": {"agree": 4, "disagree": 0, "too_close_to_tell": 1}, "on_each_pair's_order": {"agree": 9, "disagree": 0, "too_close_to_tell": 1}}, "rev-vdW-DF2 against r²SCAN+rVV10": {"on_each_member's_sign": {"agree": 5, "disagree": 0}, "on_each_pair's_order": {"agree": 9, "disagree": 0, "too_close_to_tell": 1}, "mean_difference": -0.218, "mean_absolute_difference_as_percent_of_the_mean_size": 26.2, "mean_absolute_difference_in_changes_between_members_as_percent_of_their_mean_size": 21.7}, "RPBE-D3 against r²SCAN+rVV10": {"on_each_member's_sign": {"agree": 4, "disagree": 0, "too_close_to_tell": 1}, "on_each_pair's_order": {"agree": 9, "disagree": 0, "too_close_to_tell": 1}, "mean_difference": -0.042, "mean_absolute_difference_as_percent_of_the_mean_size": 7.9, "mean_absolute_difference_in_changes_between_members_as_percent_of_their_mean_size": 12.3}, "HSE06-D3 against r²SCAN+rVV10": {"on_each_member's_sign": {"agree": 4, "disagree": 0, "too_close_to_tell": 1}, "on_each_pair's_order": {"agree": 9, "disagree": 0, "too_close_to_tell": 1}, "mean_difference": 0.148, "mean_absolute_difference_as_percent_of_the_mean_size": 19.2, "mean_absolute_difference_in_changes_between_members_as_percent_of_their_mean_size": 23.5}, "ωB97M-V against r²SCAN+rVV10": {"on_each_member's_sign": {"agree": 3, "disagree": 0, "too_close_to_tell": 1}, "on_each_pair's_order": {"agree": 6, "disagree": 0}, "mean_difference": 0.153, "mean_absolute_difference_as_percent_of_the_mean_size": 23.9, "mean_absolute_difference_in_changes_between_members_as_percent_of_their_mean_size": 12.1}}}]}